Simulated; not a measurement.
{"material": "P-4m2 CdZnTe₂(100) [zincblende (110)] on P2₁/m PbTi₃O₇(100)", "family": "junctions of semiconductors and insulators", "design": {"substrate": "PbTi3O7", "film": "CdZnTe2", "fit": 1}, "method": "One abrupt interface between two stoichiometric slabs in vacuum, at 0 K, with the film strained to the substrate. Indices are on the axes of each space group's standard setting. Each crystal was relaxed beforehand in r²SCAN+rVV10 in VASP. The learned potential PET-MAD ranked its faces and endings, and with D3 chose the arrangement, and but for magnetic metals and some other magnets set the film's thinning and inner displacements and each slab's far face, which DFT holds as they are. r²SCAN+rVV10 in our DFT code (PAW, 480 eV, dipole correction) relaxed up to 6 Å on each side of the interface, and the same atoms of each slab alone, for up to three pairs of endings. The values are those of the pair with the highest work of separation less the cost of its two cuts, which is the potential's less what the bare slabs gain in DFT. Band edges are those of the unstrained bulk crystals in HSE06, plus any spin–orbit shift from r²SCAN in VASP, lined up by the atoms' potentials in each slab's middle, and followed to the interface along any field there.", "check_against_measurements": {"summary": "The valence offsets were compared with published measurements on 103 pairs, whatever face was measured, and the conduction offsets on 40, many of them derived from measured gaps. They were 0.91 and 0.93 eV off (root mean square). Half of the valence offsets were within 0.38 eV, but 19 missed by over 1 eV, and the worst by 3.9 eV. Sorted afterwards, those with a face that is said to be made neutral by a partly filled plane, or with a warning of a field, did no better than predicting no change, and those with a gap of over 6 eV were about 1.2 eV off. The work and the dipole are unchecked. About a fifth of the library was added after this comparison: most of its magnets, ordered alloys and semimetals, every crystal of over 24 atoms, and those with Pr, Nd or a noble gas.", "properties": {"valence offset": {"bar": "missed, with a mean error in a change of 0.92 eV, against a bar of 0.35 and 1.76 for predicting no change", "least_change_taken_as_resolved": "0.95 eV"}, "conduction offset": {"bar": "missed, with a mean error in a change of 0.70 eV, against a bar of 0.35 and 1.42 for predicting no change", "least_change_taken_as_resolved": "0.95 eV"}}}, "warnings": ["Under this face, CdZnTe₂'s ordered cell has planes with unlike shares of Cd and Zn, where a random alloy's are alike. So its bare levels and the values belong to this ordering and ending, and needn't be the alloy's.", "CdZnTe₂ is a small ordered cell, which stands for a crystal whose mixed atoms are usually disordered. Its gap and band edges may differ from a random one's by a few tenths of an eV.", "Nothing tests how far the two crystals would react in time, or whether this interface could be grown. Other faces, endings or oxygen contents can give very different values."], "caution": "Some of these results are doubtful; see the notes after them.", "substrate": {"formula": "PbTi3O7", "space_group": "P2_1/m", "lattice_lengths_A": [6.585, 3.808, 10.722], "face": "(100)", "cells_in_the_ending": 1, "outer_planes_before_relaxing": "PbO, O at 1.0 Å, TiO₂ at 1.6 Å, Ti at 2.0 Å (the cut goes through a plane of Pb₂O, and leaves it partly filled, with PbO)", "on_the_relaxed_bare_face": "each element's outermost atom lies at a depth of 0.0 Å for Pb, 0.3 Å for O and 1.8 Å for Ti", "hse06_gap_eV": 3.29, "r2scan_rvv10_gap_without_spin_orbit_coupling_eV": 2.32, "spin_orbit_coupling_included": true, "bare_ionisation_energy_eV": 5.73, "bare_electron_affinity_eV": 2.44}, "film": {"formula": "CdZnTe2", "space_group": "P-4m2", "lattice_lengths_A": [4.431, 4.431, 6.381], "face": "(100)", "cells_in_the_ending": 1, "outer_planes_before_relaxing": "CdTe, ZnTe at 2.2 Å", "on_the_relaxed_bare_face": "each element's outermost atom lies at a depth of 0.0 Å for Te, 0.7 Å for Cd and 2.4 Å for Zn", "note": "The lattice lengths are the unstrained crystal's, and the bare levels the strained film's.", "hse06_gap_eV": 1.53, "r2scan_rvv10_gap_without_spin_orbit_coupling_eV": 1.36, "spin_orbit_coupling_included": true, "bare_ionisation_energy_eV": 5.29, "bare_electron_affinity_eV": 3.76}, "fit": "3 cells of CdZnTe₂(100) on 2 of PbTi₃O₇(100), with [011] along [010], in 81.7 Å² and 192 atoms; the film is strained by −1.0% and −2.7% in the plane and +1.9% along its normal", "values": {"valence_offset_eV": 1.27, "conduction_offset_eV": -0.49, "work_of_separation_J_per_m2": 0.29, "shortest_distance_across_A": 2.26, "interface_dipole_eV": 0.83, "alignment": "straddling (type I), with the lower conduction edge in CdZnTe₂ and the higher valence edge in CdZnTe₂"}, "standard_errors": {}, "definitions": {"valence_offset_eV": "The film's valence edge less the substrate's.", "conduction_offset_eV": "The film's conduction edge less the substrate's.", "work_of_separation_J_per_m2": "The energy to part the interface into two relaxed slabs, with the film still strained.", "shortest_distance_across_A": "The shortest distance between an atom of the substrate and one of the film.", "interface_dipole_eV": "How far joining raises the film's levels against the substrate's, from where a common vacuum level puts them."}, "search": ["the learned potential PET-MAD, with D3's dispersion, relaxed 32 placings of 2 pairs of endings, and has a work of separation of 0.30 J/m² for this one", "PbTi₃O₇ ends, before relaxing and in one cell of its face, in PbO, O at 1.0 Å, TiO₂ at 1.6 Å, Ti at 2.0 Å (the cut goes through a plane of Pb₂O, and leaves it partly filled, with PbO)", "CdZnTe₂ ends, before relaxing and in one cell of its face, in CdTe, ZnTe at 2.2 Å", "CdZnTe₂'s indices are on its ordered cell's axes, and its (100) is the (110) face of its parent zincblende"], "other_endings": ["in the same DFT with CdZnTe₂ ending in ZnTe, CdTe at 2.2 Å, which ranks 0.07 J/m² behind: valence offset +1.13 eV, conduction offset −0.62 eV, dipole +0.80 eV and work of separation 0.22 J/m², with a bare ionisation energy of 5.40 eV for CdZnTe₂ and Zn–O nearest across (its joined cell's furthest atom, of Zn, moved 0.98 Å)"], "bonding": "shortest distance across 2.26 Å (Cd–O, the film's atom first); contacts within 1.17 times their covalent radii and 0.7 Å of both atoms' shortest: Cd–O 1.2 per nm² at 2.26 Å, Te–Pb 1.2 per nm² at 3.21 Å", "structure": {"cell_A": [[7.616, 0.0, 0.0], [0.0, 10.722, 0.0], [0.0, 0.0, 56.0]], "symbols": "Pb O O O Ti O Ti O O Ti O O Ti O O Ti O Ti O O O Pb Pb O O O Ti O Ti O O Ti O O Ti O O Ti O Ti O O O Pb Pb O O O Ti O Ti O O Ti O O Ti O O Ti O Ti O O O Pb Pb O O O Ti O Ti O O Ti O O Ti O O Ti O Ti O O O Pb Pb O O O Ti O Ti O O Ti O O Ti O O Ti O Ti O O O Pb Pb O O O Ti O Ti O O Ti O O Ti O O Ti O Ti O O O Pb Zn Te Cd Te Zn Te Cd Te Zn Te Cd Te Zn Te Cd Te Zn Te Cd Te Zn Te Cd Te Zn Te Cd Te Zn Te Cd Te Zn Te Cd Te Zn Te Cd Te Zn Te Cd Te Zn Te Cd Te Zn Te Cd Te Zn Te Cd Te Zn Te Cd Te", "substrate_atoms": 132, "positions_from_the_learned_potential_A": [[2.68, 4.62, 6.96], [1.06, 6.36, 7.31], [0.9, 3.63, 7.96], [2.85, 0.63, 8.53], [2.87, 9.65, 8.77], [0.97, 9.14, 8.4], [0.98, 7.16, 8.85], [2.88, 7.55, 9.22], [0.95, 5.49, 9.85], [0.92, 3.53, 9.79], [2.83, 3.2, 9.93], [0.94, 1.58, 10.28], [2.84, 1.29, 10.42], [2.86, 9.93, 10.61], [0.96, 7.81, 11.15], [2.87, 8.14, 11.47], [2.86, 6.2, 11.8], [0.96, 5.78, 11.79], [0.94, 3.97, 11.81], [2.85, 1.45, 12.28], [2.86, 8.66, 13.15], [0.95, 0.26, 13.39], [2.86, 3.49, 13.48], [0.95, 5.81, 13.72], [0.95, 2.31, 14.52], [2.86, 10.49, 15.06], [2.86, 8.67, 15.08], [0.95, 8.26, 15.1], [0.95, 6.25, 15.44], [2.86, 6.67, 15.76], [0.95, 4.53, 16.26], [0.95, 2.54, 16.36], [2.86, 2.22, 16.52], [0.95, 0.59, 16.86], [2.86, 0.27, 17.03], [2.86, 9.01, 17.13], [0.95, 6.86, 17.63], [2.86, 7.28, 17.95], [2.86, 5.27, 18.28], [0.95, 4.86, 18.3], [0.95, 3.04, 18.33], [2.86, 0.5, 18.87], [2.86, 7.72, 19.66], [0.95, 10.04, 19.91], [2.86, 2.55, 20.0], [0.95, 4.88, 20.24], [0.94, 1.37, 21.13], [2.83, 9.58, 21.54], [2.86, 7.77, 21.59], [0.96, 7.33, 21.58], [0.96, 5.41, 21.89], [2.86, 5.75, 22.26], [0.97, 3.65, 22.81], [0.93, 1.55, 22.98], [2.84, 1.27, 23.08], [0.93, 10.36, 23.51], [2.86, 10.05, 23.57], [2.78, 8.09, 23.52], [0.96, 6.07, 24.38], [2.96, 6.4, 24.48], [2.9, 4.42, 25.0], [0.99, 3.94, 24.64], [0.96, 2.24, 24.9], [2.91, 10.04, 25.39], [3.41, 7.25, 25.91], [0.92, 8.79, 26.01], [6.48, 4.62, 6.96], [4.87, 6.36, 7.31], [4.71, 3.63, 7.96], [6.66, 0.63, 8.53], [6.68, 9.65, 8.77], [4.77, 9.14, 8.4], [4.79, 7.16, 8.85], [6.69, 7.55, 9.22], [4.76, 5.49, 9.85], [4.73, 3.53, 9.79], [6.64, 3.2, 9.93], [4.74, 1.58, 10.28], [6.65, 1.29, 10.42], [6.67, 9.93, 10.61], [4.77, 7.81, 11.15], [6.67, 8.14, 11.47], [6.67, 6.2, 11.8], [4.77, 5.78, 11.79], [4.75, 3.97, 11.81], [6.65, 1.45, 12.28], [6.66, 8.66, 13.15], [4.76, 0.26, 13.39], [6.66, 3.49, 13.48], [4.76, 5.81, 13.72], [4.76, 2.31, 14.52], [6.66, 10.49, 15.06], [6.66, 8.67, 15.08], [4.76, 8.26, 15.1], [4.76, 6.25, 15.44], [6.66, 6.67, 15.76], [4.76, 4.53, 16.26], [4.76, 2.54, 16.36], [6.66, 2.22, 16.52], [4.76, 0.59, 16.86], [6.66, 0.27, 17.03], [6.66, 9.01, 17.13], [4.76, 6.86, 17.63], [6.66, 7.28, 17.95], [6.66, 5.27, 18.28], [4.76, 4.86, 18.3], [4.76, 3.04, 18.33], [6.66, 0.5, 18.87], [6.66, 7.72, 19.66], [4.76, 10.04, 19.91], [6.66, 2.55, 20.0], [4.76, 4.88, 20.24], [4.76, 1.38, 21.06], [6.67, 9.55, 21.58], [6.67, 7.74, 21.61], [4.77, 7.34, 21.6], [4.78, 5.38, 21.93], [6.69, 5.72, 22.22], [4.76, 3.59, 22.78], [4.74, 1.54, 22.92], [6.65, 1.26, 23.1], [4.74, 10.35, 23.35], [6.62, 10.03, 23.56], [6.7, 8.02, 23.59], [4.81, 5.92, 24.04], [6.63, 6.37, 24.6], [6.67, 4.4, 25.0], [4.77, 3.85, 24.65], [4.76, 2.15, 24.84], [6.51, 9.96, 25.36], [6.37, 7.02, 26.24], [4.69, 9.23, 26.5], [6.25, 9.75, 48.21], [4.07, 0.17, 49.04], [2.87, 10.06, 46.64], [0.17, 0.11, 46.44], [6.59, 9.99, 44.26], [4.13, 0.22, 44.26], [2.78, 10.01, 42.0], [0.11, 0.07, 42.0], [6.59, 9.99, 39.74], [4.13, 0.22, 39.74], [2.78, 10.01, 37.48], [0.11, 0.07, 37.48], [6.59, 9.99, 35.22], [4.13, 0.22, 35.22], [2.82, 10.02, 32.97], [0.13, 0.02, 32.97], [6.64, 9.88, 30.71], [4.27, 0.34, 30.79], [2.5, 9.67, 29.29], [0.11, 0.01, 28.46], [1.18, 6.18, 48.21], [6.61, 7.31, 49.04], [5.41, 6.49, 46.64], [2.71, 7.26, 46.44], [1.51, 6.42, 44.26], [6.67, 7.36, 44.26], [5.32, 6.43, 42.0], [2.65, 7.22, 42.0], [1.51, 6.42, 39.74], [6.67, 7.36, 39.74], [5.32, 6.43, 37.48], [2.65, 7.22, 37.48], [1.51, 6.42, 35.22], [6.67, 7.36, 35.22], [5.35, 6.46, 32.91], [2.66, 7.24, 33.03], [1.43, 6.43, 30.86], [6.57, 7.27, 30.53], [5.32, 6.29, 28.09], [2.56, 7.03, 28.64], [3.72, 2.6, 48.21], [1.53, 3.74, 49.04], [0.34, 2.91, 46.64], [5.25, 3.68, 46.44], [4.05, 2.84, 44.26], [1.59, 3.79, 44.26], [0.24, 2.86, 42.0], [5.19, 3.65, 42.0], [4.05, 2.84, 39.74], [1.59, 3.79, 39.74], [0.24, 2.86, 37.48], [5.19, 3.65, 37.48], [4.05, 2.84, 35.22], [1.59, 3.79, 35.22], [0.23, 2.81, 32.99], [5.18, 3.67, 32.94], [4.1, 3.01, 30.59], [1.58, 3.78, 30.74], [7.5, 2.74, 28.86], [4.99, 3.53, 28.17]], "relaxed_positions_A": [[2.68, 4.62, 6.96], [1.06, 6.36, 7.31], [0.9, 3.63, 7.96], [2.85, 0.63, 8.53], [2.87, 9.65, 8.77], [0.97, 9.14, 8.4], [0.98, 7.16, 8.85], [2.88, 7.55, 9.22], [0.95, 5.49, 9.85], [0.92, 3.53, 9.79], [2.83, 3.2, 9.93], [0.94, 1.58, 10.28], [2.84, 1.29, 10.42], [2.86, 9.93, 10.61], [0.96, 7.81, 11.15], [2.87, 8.14, 11.47], [2.86, 6.2, 11.8], [0.96, 5.78, 11.79], [0.94, 3.97, 11.81], [2.85, 1.45, 12.28], [2.86, 8.66, 13.15], [0.95, 0.26, 13.39], [2.86, 3.49, 13.48], [0.95, 5.81, 13.72], [0.95, 2.31, 14.52], [2.86, 10.49, 15.06], [2.86, 8.67, 15.08], [0.95, 8.26, 15.1], [0.95, 6.25, 15.44], [2.86, 6.67, 15.76], [0.95, 4.53, 16.26], [0.95, 2.54, 16.36], [2.86, 2.22, 16.52], [0.95, 0.59, 16.86], [2.86, 0.27, 17.03], [2.86, 9.01, 17.13], [0.95, 6.86, 17.63], [2.86, 7.28, 17.95], [2.86, 5.27, 18.28], [0.95, 4.86, 18.3], [0.95, 3.04, 18.33], [2.86, 0.5, 18.87], [2.86, 7.72, 19.66], [0.95, 10.04, 19.91], [2.86, 2.55, 20.0], [0.95, 4.88, 20.24], [0.94, 1.38, 21.13], [2.83, 9.58, 21.55], [2.86, 7.77, 21.6], [0.96, 7.32, 21.58], [0.96, 5.4, 21.9], [2.86, 5.73, 22.27], [0.97, 3.64, 22.82], [0.93, 1.54, 22.98], [2.84, 1.26, 23.07], [0.93, 10.36, 23.51], [2.85, 10.04, 23.58], [2.79, 8.08, 23.53], [0.96, 6.05, 24.36], [2.97, 6.4, 24.49], [2.9, 4.42, 25.0], [0.99, 3.93, 24.64], [0.95, 2.22, 24.9], [2.9, 10.03, 25.4], [3.42, 7.24, 25.92], [0.89, 8.8, 26.07], [6.48, 4.62, 6.96], [4.87, 6.36, 7.31], [4.71, 3.63, 7.96], [6.66, 0.63, 8.53], [6.68, 9.65, 8.77], [4.77, 9.14, 8.4], [4.79, 7.16, 8.85], [6.69, 7.55, 9.22], [4.76, 5.49, 9.85], [4.73, 3.53, 9.79], [6.64, 3.2, 9.93], [4.74, 1.58, 10.28], [6.65, 1.29, 10.42], [6.67, 9.93, 10.61], [4.77, 7.81, 11.15], [6.67, 8.14, 11.47], [6.67, 6.2, 11.8], [4.77, 5.78, 11.79], [4.75, 3.97, 11.81], [6.65, 1.45, 12.28], [6.66, 8.66, 13.15], [4.76, 0.26, 13.39], [6.66, 3.49, 13.48], [4.76, 5.81, 13.72], [4.76, 2.31, 14.52], [6.66, 10.49, 15.06], [6.66, 8.67, 15.08], [4.76, 8.26, 15.1], [4.76, 6.25, 15.44], [6.66, 6.67, 15.76], [4.76, 4.53, 16.26], [4.76, 2.54, 16.36], [6.66, 2.22, 16.52], [4.76, 0.59, 16.86], [6.66, 0.27, 17.03], [6.66, 9.01, 17.13], [4.76, 6.86, 17.63], [6.66, 7.28, 17.95], [6.66, 5.27, 18.28], [4.76, 4.86, 18.3], [4.76, 3.04, 18.33], [6.66, 0.5, 18.87], [6.66, 7.72, 19.66], [4.76, 10.04, 19.91], [6.66, 2.55, 20.0], [4.76, 4.88, 20.24], [4.76, 1.38, 21.06], [6.67, 9.54, 21.59], [6.67, 7.73, 21.62], [4.77, 7.33, 21.61], [4.78, 5.37, 21.93], [6.69, 5.7, 22.23], [4.76, 3.59, 22.78], [4.74, 1.54, 22.92], [6.65, 1.24, 23.09], [4.74, 10.34, 23.36], [6.62, 10.02, 23.57], [6.7, 8.01, 23.59], [4.81, 5.91, 24.05], [6.64, 6.36, 24.6], [6.67, 4.39, 24.99], [4.77, 3.85, 24.65], [4.75, 2.14, 24.84], [6.51, 9.92, 25.37], [6.38, 7.02, 26.23], [4.68, 9.26, 26.52], [6.25, 9.74, 48.24], [4.07, 0.16, 49.07], [2.87, 10.05, 46.67], [0.17, 0.1, 46.47], [6.58, 9.98, 44.29], [4.13, 0.21, 44.29], [2.78, 10.0, 42.03], [0.1, 0.07, 42.03], [6.58, 9.98, 39.77], [4.13, 0.21, 39.77], [2.78, 10.0, 37.51], [0.1, 0.07, 37.51], [6.58, 9.98, 35.25], [4.13, 0.21, 35.25], [2.82, 10.03, 32.98], [0.12, 0.02, 33.0], [6.66, 9.87, 30.73], [4.29, 0.34, 30.82], [2.52, 9.67, 29.33], [0.14, 0.03, 28.5], [1.17, 6.17, 48.24], [6.6, 7.31, 49.07], [5.41, 6.48, 46.67], [2.71, 7.25, 46.47], [1.51, 6.41, 44.29], [6.66, 7.36, 44.29], [5.31, 6.43, 42.03], [2.64, 7.22, 42.03], [1.51, 6.41, 39.77], [6.66, 7.36, 39.77], [5.31, 6.43, 37.51], [2.64, 7.22, 37.51], [1.51, 6.41, 35.25], [6.66, 7.36, 35.25], [5.34, 6.46, 32.94], [2.65, 7.24, 33.06], [1.43, 6.44, 30.89], [6.55, 7.26, 30.55], [5.27, 6.29, 28.07], [2.53, 7.03, 28.65], [3.71, 2.6, 48.24], [1.53, 3.73, 49.07], [0.33, 2.91, 46.67], [5.24, 3.68, 46.47], [4.04, 2.84, 44.29], [1.59, 3.78, 44.29], [0.24, 2.85, 42.03], [5.18, 3.64, 42.03], [4.04, 2.84, 39.77], [1.59, 3.78, 39.77], [0.24, 2.85, 37.51], [5.18, 3.64, 37.51], [4.04, 2.84, 35.25], [1.59, 3.78, 35.25], [0.21, 2.8, 33.02], [5.17, 3.67, 32.97], [4.1, 3.02, 30.6], [1.58, 3.79, 30.78], [7.5, 2.77, 28.87], [4.99, 3.52, 28.17]], "largest_force_eV_per_A": 0.054}, "notes_on_the_results": {"warnings": ["PbTi₃O₇'s bare levels, and so the dipole, are those of its partly filled plane, and may be far from a real surface's. So may the line-up, where the crystals hardly bond."]}, "run_times": ["structure search with the learned potential PET-MAD and D3 (192 atoms): 598 s on 16 vCPUs (AMD EPYC).", "r²SCAN+rVV10 potentials and edges of a bulk crystal in our DFT code, 2 runs (4 to 22 atoms): 5 to 18 s each on 16 vCPUs (AMD EPYC).", "HSE06 band edges of a bulk crystal in our DFT code (22 atoms): 10 s on 60 vCPUs (AMD EPYC).", "HSE06 band edges of a bulk crystal in our DFT code (4 atoms): 8 s on 16 vCPUs (AMD EPYC).", "r²SCAN+rVV10 relaxation of a slab in our DFT code, 5 runs (60 to 192 atoms): 34 to 614 s each on 16 vCPUs (AMD EPYC, Intel Xeon).", "r²SCAN+rVV10 single point of a slab in our DFT code, 5 runs (60 to 192 atoms): 50 to 519 s each on 16 vCPUs (AMD EPYC, Intel Xeon)."]}